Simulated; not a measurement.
{"formula": "BeAl2Se4", "space_group": "I-4", "property": "elastic stiffness", "method": {"name": "r²SCAN, from the stresses under strains of about 1% with the atoms relaxed, at 0 K", "program": "dft", "known_error": "In our tests of r²SCAN on semiconductors and insulators without moments, the bulk modulus was typically 6% from the measured one (167 crystals), and the shear modulus 4%, mostly too high (57)."}, "notes": ["The constants are the independent ones, in Voigt's notation, with x along a and y in the plane of a and b.", "The first three moduli are a polycrystal's, as Hill's means of Reuss's and Voigt's bounds, and they give the sound speeds and the Debye temperature. The hydrostatic bulk modulus is a single crystal's, in the limit of zero pressure. The minimum conductivity is Cahill's estimate of what vibrations alone would carry in the same solid fully disordered, at high temperature, and isn't the crystal's.", "An elastically stable crystal can still have unstable vibrations.", "The remaining notes are on the crystal's structure and ground state.", "The gap in r²SCAN is typically 20 to 30% too narrow, by our tests."], "values": {"bulk_modulus_GPa": 51.3, "shear_modulus_GPa": 33.3, "young_modulus_GPa": 82.2, "poisson_ratio": 0.23, "elastically_stable": true, "elastic_constants_GPa": {"C11": 78.6, "C12": 38.9, "C13": 36.2, "C33": 82.2, "C44": 43.8, "C66": 47.7, "C16": 0.1}, "density_g_per_cm3": 4.01, "hydrostatic_bulk_modulus_GPa": 51.3, "bulk_modulus_bounds_GPa": [51.3, 51.3], "shear_modulus_bounds_GPa": [31.1, 35.6], "universal_anisotropy_index": 0.73, "bulk_over_shear_modulus": 1.54, "young_moduli_along_x_y_z_GPa": [54.2, 54.2, 59.9], "linear_compressibilities_along_x_y_z_per_TPa": [6.54, 6.54, 6.41], "longitudinal_sound_speed_km_per_s": 4.89, "transverse_sound_speed_km_per_s": 2.88, "mean_sound_speed_km_per_s": 3.2, "debye_temperature_K": 337, "minimum_lattice_thermal_conductivity_W_per_m_K": 0.75}, "structure": {"cell": {"a": 5.381, "c": 10.84}, "sites": [["Be", "2a", 0, 0, 0], ["Al", "2b", 0, 0, 0.5], ["Al", "2c", 0, 0.5, 0.25], ["Se", "8g", 0.2293, 0.2483, 0.8749]], "relaxed_in": "r²SCAN", "starting_structure": "a guess, made by putting other elements into another crystal's structure, and relaxing or resizing it with learned potentials"}, "ground_state": {"method": "r²SCAN", "program": "dft", "energy_above_hull_meV_per_atom": 0, "magnetic_order": "none"}, "run_times": {"this_property": ["r²SCAN relaxation in a fixed cell for the elastic constants, 3 runs (7 atoms, 128 k-points): from 13 s (1 step) to 56 s (4 steps) on 4 vCPUs (Intel Xeon), summing to 1.9 min.", "r²SCAN relaxation in a fixed cell for the elastic constants, 2 runs (7 atoms, 128 k-points, 4 steps): 9 to 18 s each on 16 vCPUs.", "Together these used 15 vCPU-minutes."]}}